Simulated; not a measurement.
{"formula": "Na2RaAs4", "space_group": "C2/c", "property": "Bader charges", "method": {"name": "r²SCAN+rVV10, with Bader's analysis of the density", "program": "our DFT code", "known_error": "In our tests on over 100 crystals, our DFT code's and VASP's mean charges of an element differed by 0.01 e in the median, and by about 0.3 e at most, in perchlorates, where our DFT code's match a calculation with all the electrons."}, "notes": ["Sites are numbered by element in the order of the structure's list, and are given only where an element's atoms differ by 0.05 e or more.", "A Bader charge is not an oxidation state: in a salt it's usually smaller, and in an alloy it also counts how the atoms share the space.", "Our own script averages the atoms' charges, and gives any maximum of the density on a bond between two like atoms of a non-metal or metalloid to those atoms.", "The values leave out spin–orbit coupling.", "The remaining notes are on the crystal's structure and ground state.", "Nearly all the compounds of Ra from which the hull is built are copies of like elements' compounds, so a missing competing phase is likelier than usual."], "caution": "The crystal's structure or ground state is in some doubt; see the notes after the results.", "structure": {"cell": {"a": 19.449, "b": 5.787, "c": 6.927, "beta": 104.35}, "sites": [["Na", "8f", 0.1996, 0.0979, 0.1446], ["Ra", "4e", 0, 0.234, 0.25], ["As", "8f", 0.1035, 0.2956, 0.7213], ["As", "8f", 0.1677, 0.4154, 0.4782]], "relaxed_in": "r²SCAN+rVV10", "starting_structure": "a guess, made by putting other elements into another crystal's structure, with its cell estimated from like compounds, by learned potentials and a fit to DFT's volumes"}, "values": {"mean_charges_e": {"Na": 0.83, "Ra": 1.36, "As": -0.76}, "charges_of_unlike_sites_e": {"As1": -0.83, "As2": -0.68}, "mean_basin_volumes_Å3": {"Na": 10.0, "Ra": 33.8, "As": 33.7}}, "ground_state": {"method": "r²SCAN+rVV10", "program": "our DFT code", "energy_above_hull_meV_per_atom": 58, "magnetic_order": "none"}, "notes_on_the_results": {"notes": ["The remaining notes are on the crystal's structure and ground state.", "In r²SCAN+rVV10, a gap as narrow as this crystal's is often half the real one, or less."]}, "run_times": {"this_property": ["Our DFT code, r²SCAN+rVV10 single point with Bader charges (14 atoms, 120 k-points): 34 s on 16 vCPUs (Intel Xeon)."]}}